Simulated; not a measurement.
{"formula": "CuSb2F12", "space_group": "P-1", "property": "band gap", "method": {"name": "HSE06, without phonons or spin–orbit coupling, but for the values that name the coupling", "program": "dft", "known_error": "In our tests on 44 magnetic insulators of 3d metals, HSE06 missed the measured gap, mostly an edge of absorption, by 0.7 eV on average, and was usually too wide."}, "notes": ["Whether the gap is direct is judged in the zone of the magnetic cell, which is twice as large as the crystal's primitive cell and folds its bands.", "Excitations within a partly filled d shell can absorb light far below this gap.", "That is with the moments along c, and is only an estimate, since a magnet's band edges may be other states in the two methods.", "The remaining notes are on the crystal's structure and ground state.", "r²SCAN+rVV10 can choose the wrong magnetic order, or give one to a crystal that really has none."], "values": {"band_gap_eV": 4.72, "gap_type": "direct", "least_direct_gap_eV": 4.72, "band_gap_with_spin_orbit_eV": 4.71, "sizes_of_the_largest_moments_within_atomic_spheres_μB": {"Cu": 0.85}}, "structure": {"cell": {"a": 4.925, "b": 5.277, "c": 8.494, "alpha": 75.34, "beta": 88.61, "gamma": 63.9}, "sites": [["Cu", "1a", 0, 0, 0], ["Sb", "2i", 0.2257, 0.5126, 0.7313], ["F", "2i", 0.1914, 0.2591, 0.2783], ["F", "2i", 0.1915, 0.2524, 0.9382], ["F", "2i", 0.1945, 0.2552, 0.6271], ["F", "2i", 0.2644, 0.7372, 0.8751], ["F", "2i", 0.2952, 0.7491, 0.5501], ["F", "2i", 0.3502, 0.7251, 0.2062]], "relaxed_in": "r²SCAN+rVV10", "starting_structure": "a guess, made by putting other elements into another crystal's structure, and relaxing or resizing it with learned potentials"}, "ground_state": {"method": "r²SCAN+rVV10", "program": "dft", "energy_above_hull_meV_per_atom": 0, "band_gap_eV": 1.23, "band_gap_with_spin_orbit_eV": 1.22, "magnetic_order": "antiferromagnetic"}, "notes_on_the_results": {"notes": ["The gap with spin–orbit coupling is HSE06's, less the 0.01 eV that the coupling takes from the gap in r²SCAN+rVV10 on this structure."]}, "run_times": {"this_property": ["HSE06 single point with band energies (30 atoms, 24 k-points, bands at 4 k-points, spin-polarised): 1.7 min on 16 vCPUs (AMD EPYC)."]}}